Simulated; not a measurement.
{"series": "Diffusion of Ag along grain boundaries of Ru (hcp)", "what_changes": "the boundary", "about": "These values are gathered from the members' own records, and the series may have further members that aren't given here. A pair of members is compared in the methods that have both. The methods disagree on it if two put it in opposite orders, each by more than any stated margin, and it's otherwise too close to tell if one is within that margin. Signs are counted likewise. A percentage is null where the mean size is within the margin. Agreement between methods doesn't show that they're right.", "quantities": [{"quantity": "activation energy in the easiest direction, in eV", "methods_and_checks": ["r²SCAN forms and saddles in the DFT code, from a learned potential's search, with the other methods as single points on those structures, scaled to their own lattices. They're at 0 K, with one defect in a small periodic cell. Each activation energy counts from the lowest state in its own cell, so a boundary that binds the mover can have a higher one than the crystal and still carry more. H, B, C, N and O were made to travel only as interstitials. This sort missed its lab check, of activation energies in metals. Differences between guests in one metal were off by 0.41 eV, or 148% of their measured size. Differences between metals' self-diffusion were off by 0.50 eV, or 54% of their measured size. Most guests' measurements are of the triple product, which includes segregation, and were compared with the route's top over the guest in the perfect crystal. The median of three of our higher-energy boundaries stood for a polycrystal. Each was taken in its easiest direction, though a real polycrystal needs the harder ones too."], "members": [{"member": "Σ13 (31-40)[0001] symmetric tilt boundary", "r²SCAN": 3.25, "PBEsol": 3.35, "RPBE": 3.06}, {"member": "(10-11)[1-210] symmetric tilt boundary", "r²SCAN": 3.64, "PBEsol": 3.86, "RPBE": 3.38}, {"member": "(11-22)[1-100] symmetric tilt boundary", "r²SCAN": 3.53, "PBEsol": 3.74, "RPBE": 3.29}, {"member": "(10-13)[1-210] symmetric tilt boundary", "r²SCAN": 3.18, "PBEsol": 3.37, "RPBE": 2.99}, {"member": "(10-12)[1-210] symmetric tilt boundary", "r²SCAN": 3.68, "PBEsol": 3.97, "RPBE": 3.42}, {"member": "(11-21)[1-100] symmetric tilt boundary", "r²SCAN": 3.22, "PBEsol": 3.45, "RPBE": 2.99}, {"member": "(20-21)[1-210] symmetric tilt boundary", "r²SCAN": 3.57, "PBEsol": 3.69, "RPBE": 3.32}, {"member": "Σ7 (21-30)[0001] symmetric tilt boundary", "note": "For Ag as an interstitial, or on a site beside an interstitial Ru atom, at the boundary: in this narrow cell it can travel through its periodic image, by a closed row of displaced atoms or by leaving a part of itself behind, which is no lone defect's route. Such forms, and the hops whose proposed paths do so, were set aside. ", "r²SCAN": 3.51, "PBEsol": 3.59, "RPBE": 3.28}, {"member": "(11-23)[1-100] symmetric tilt boundary", "r²SCAN": 3.19, "PBEsol": 3.34, "RPBE": 2.96}, {"member": "(21-31) twin boundary", "r²SCAN": 3.26, "PBEsol": 3.3, "RPBE": 3.05}, {"member": "(11-24)[1-100] symmetric tilt boundary", "note": "For Ag in place of Ru, with one Ru vacancy, at the boundary: its highest hop along [1-100] moves 3 atoms at once, by 6.6 Å in all, in a cell only 8.3 Å wide, so its barrier may depend on that width. For Ag as an interstitial, or on a site beside an interstitial Ru atom, at the boundary: in this narrow cell it can travel through its periodic image, by a closed row of displaced atoms or by leaving a part of itself behind, which is no lone defect's route. Such forms, and the hops whose proposed paths do so, were set aside. ", "r²SCAN": 3.38, "PBEsol": 3.4, "RPBE": 3.08}], "agreement": {"margin": 0.05, "all methods": {"on_each_member's_sign": {"agree": 11, "disagree": 0}, "on_each_pair's_order": {"agree": 37, "disagree": 3, "too_close_to_tell": 15}}, "PBEsol against r²SCAN": {"on_each_member's_sign": {"agree": 11, "disagree": 0}, "on_each_pair's_order": {"agree": 39, "disagree": 1, "too_close_to_tell": 15}, "mean_difference": 0.15, "mean_absolute_difference_as_percent_of_the_mean_size": 4.4, "mean_absolute_difference_in_changes_between_members_as_percent_of_their_mean_size": 45.8}, "RPBE against r²SCAN": {"on_each_member's_sign": {"agree": 11, "disagree": 0}, "on_each_pair's_order": {"agree": 43, "disagree": 0, "too_close_to_tell": 12}, "mean_difference": -0.235, "mean_absolute_difference_as_percent_of_the_mean_size": 6.9, "mean_absolute_difference_in_changes_between_members_as_percent_of_their_mean_size": 16.7}}}, {"quantity": "segregation energy of the lowest state, in eV (negative where it's bound)", "methods_and_checks": ["r²SCAN forms and saddles in the DFT code, from a learned potential's search, with the other methods as single points on those structures, scaled to their own lattices. They're at 0 K, with one defect in a small periodic cell. Each activation energy counts from the lowest state in its own cell, so a boundary that binds the mover can have a higher one than the crystal and still carry more. H, B, C, N and O were made to travel only as interstitials. This sort missed its lab check, of activation energies in metals. Differences between guests in one metal were off by 0.41 eV, or 148% of their measured size. Differences between metals' self-diffusion were off by 0.50 eV, or 54% of their measured size. Most guests' measurements are of the triple product, which includes segregation, and were compared with the route's top over the guest in the perfect crystal. The median of three of our higher-energy boundaries stood for a polycrystal. Each was taken in its easiest direction, though a real polycrystal needs the harder ones too."], "members": [{"member": "Σ13 (31-40)[0001] symmetric tilt boundary", "r²SCAN": -1.22, "PBEsol": -1.13, "RPBE": -1.17}, {"member": "(10-11)[1-210] symmetric tilt boundary"}, {"member": "(11-22)[1-100] symmetric tilt boundary"}, {"member": "(10-13)[1-210] symmetric tilt boundary"}, {"member": "(10-12)[1-210] symmetric tilt boundary"}, {"member": "(11-21)[1-100] symmetric tilt boundary"}, {"member": "(20-21)[1-210] symmetric tilt boundary"}, {"member": "Σ7 (21-30)[0001] symmetric tilt boundary", "note": "For Ag as an interstitial, or on a site beside an interstitial Ru atom, at the boundary: in this narrow cell it can travel through its periodic image, by a closed row of displaced atoms or by leaving a part of itself behind, which is no lone defect's route. Such forms, and the hops whose proposed paths do so, were set aside. ", "r²SCAN": -1.53, "PBEsol": -1.45, "RPBE": -1.47}, {"member": "(11-23)[1-100] symmetric tilt boundary", "r²SCAN": -1.25, "PBEsol": -1.2, "RPBE": -1.19}, {"member": "(21-31) twin boundary"}, {"member": "(11-24)[1-100] symmetric tilt boundary", "note": "For Ag in place of Ru, with one Ru vacancy, at the boundary: its highest hop along [1-100] moves 3 atoms at once, by 6.6 Å in all, in a cell only 8.3 Å wide, so its barrier may depend on that width. For Ag as an interstitial, or on a site beside an interstitial Ru atom, at the boundary: in this narrow cell it can travel through its periodic image, by a closed row of displaced atoms or by leaving a part of itself behind, which is no lone defect's route. Such forms, and the hops whose proposed paths do so, were set aside. ", "r²SCAN": -1.25, "PBEsol": -1.2, "RPBE": -1.19}]}, {"quantity": "activation energy in the easiest direction less the perfect crystal's, in eV", "methods_and_checks": ["r²SCAN forms and saddles in the DFT code, from a learned potential's search, with the other methods as single points on those structures, scaled to their own lattices. They're at 0 K, with one defect in a small periodic cell. Each activation energy counts from the lowest state in its own cell, so a boundary that binds the mover can have a higher one than the crystal and still carry more. H, B, C, N and O were made to travel only as interstitials. This sort missed its lab check, of activation energies in metals. Differences between guests in one metal were off by 0.41 eV, or 148% of their measured size. Differences between metals' self-diffusion were off by 0.50 eV, or 54% of their measured size. Most guests' measurements are of the triple product, which includes segregation, and were compared with the route's top over the guest in the perfect crystal. The median of three of our higher-energy boundaries stood for a polycrystal. Each was taken in its easiest direction, though a real polycrystal needs the harder ones too."], "members": [{"member": "Σ13 (31-40)[0001] symmetric tilt boundary", "r²SCAN": -1.54, "PBEsol": -1.76, "RPBE": -1.39}, {"member": "(10-11)[1-210] symmetric tilt boundary", "r²SCAN": -1.16, "PBEsol": -1.25, "RPBE": -1.06}, {"member": "(11-22)[1-100] symmetric tilt boundary", "r²SCAN": -1.26, "PBEsol": -1.37, "RPBE": -1.16}, {"member": "(10-13)[1-210] symmetric tilt boundary", "r²SCAN": -1.62, "PBEsol": -1.74, "RPBE": -1.45}, {"member": "(10-12)[1-210] symmetric tilt boundary", "r²SCAN": -1.12, "PBEsol": -1.13, "RPBE": -1.03}, {"member": "(11-21)[1-100] symmetric tilt boundary", "r²SCAN": -1.58, "PBEsol": -1.66, "RPBE": -1.45}, {"member": "(20-21)[1-210] symmetric tilt boundary", "r²SCAN": -1.23, "PBEsol": -1.42, "RPBE": -1.12}, {"member": "Σ7 (21-30)[0001] symmetric tilt boundary", "note": "For Ag as an interstitial, or on a site beside an interstitial Ru atom, at the boundary: in this narrow cell it can travel through its periodic image, by a closed row of displaced atoms or by leaving a part of itself behind, which is no lone defect's route. Such forms, and the hops whose proposed paths do so, were set aside. ", "r²SCAN": -1.28, "PBEsol": -1.52, "RPBE": -1.16}, {"member": "(11-23)[1-100] symmetric tilt boundary", "r²SCAN": -1.6, "PBEsol": -1.77, "RPBE": -1.48}, {"member": "(21-31) twin boundary", "r²SCAN": -1.53, "PBEsol": -1.81, "RPBE": -1.4}, {"member": "(11-24)[1-100] symmetric tilt boundary", "note": "For Ag in place of Ru, with one Ru vacancy, at the boundary: its highest hop along [1-100] moves 3 atoms at once, by 6.6 Å in all, in a cell only 8.3 Å wide, so its barrier may depend on that width. For Ag as an interstitial, or on a site beside an interstitial Ru atom, at the boundary: in this narrow cell it can travel through its periodic image, by a closed row of displaced atoms or by leaving a part of itself behind, which is no lone defect's route. Such forms, and the hops whose proposed paths do so, were set aside. ", "r²SCAN": -1.41, "PBEsol": -1.71, "RPBE": -1.37}], "agreement": {"margin": 0.05, "all methods": {"on_each_member's_sign": {"agree": 11, "disagree": 0}, "on_each_pair's_order": {"agree": 37, "disagree": 2, "too_close_to_tell": 16}}, "PBEsol against r²SCAN": {"on_each_member's_sign": {"agree": 11, "disagree": 0}, "on_each_pair's_order": {"agree": 38, "disagree": 1, "too_close_to_tell": 16}, "mean_difference": -0.165, "mean_absolute_difference_as_percent_of_the_mean_size": 11.8, "mean_absolute_difference_in_changes_between_members_as_percent_of_their_mean_size": 48.9}, "RPBE against r²SCAN": {"on_each_member's_sign": {"agree": 11, "disagree": 0}, "on_each_pair's_order": {"agree": 42, "disagree": 0, "too_close_to_tell": 13}, "mean_difference": 0.115, "mean_absolute_difference_as_percent_of_the_mean_size": 8.2, "mean_absolute_difference_in_changes_between_members_as_percent_of_their_mean_size": 17.2}}}, {"quantity": "activation energy of that mover's dilute flux in the easiest direction less the perfect crystal's, in eV (with the segregation energy counted)", "methods_and_checks": ["r²SCAN forms and saddles in the DFT code, from a learned potential's search, with the other methods as single points on those structures, scaled to their own lattices. They're at 0 K, with one defect in a small periodic cell. Each activation energy counts from the lowest state in its own cell, so a boundary that binds the mover can have a higher one than the crystal and still carry more. H, B, C, N and O were made to travel only as interstitials. This sort missed its lab check, of activation energies in metals. Differences between guests in one metal were off by 0.41 eV, or 148% of their measured size. Differences between metals' self-diffusion were off by 0.50 eV, or 54% of their measured size. Most guests' measurements are of the triple product, which includes segregation, and were compared with the route's top over the guest in the perfect crystal. The median of three of our higher-energy boundaries stood for a polycrystal. Each was taken in its easiest direction, though a real polycrystal needs the harder ones too."], "members": [{"member": "Σ13 (31-40)[0001] symmetric tilt boundary", "r²SCAN": -2.76, "PBEsol": -2.89, "RPBE": -2.56}, {"member": "(10-11)[1-210] symmetric tilt boundary", "r²SCAN": -1.47, "PBEsol": -1.54, "RPBE": -1.37}, {"member": "(11-22)[1-100] symmetric tilt boundary", "r²SCAN": -1.73, "PBEsol": -1.83, "RPBE": -1.61}, {"member": "(10-13)[1-210] symmetric tilt boundary", "r²SCAN": -2.36, "PBEsol": -2.44, "RPBE": -2.16}, {"member": "(10-12)[1-210] symmetric tilt boundary", "r²SCAN": -1.75, "PBEsol": -1.73, "RPBE": -1.65}, {"member": "(11-21)[1-100] symmetric tilt boundary", "r²SCAN": -2.06, "PBEsol": -2.13, "RPBE": -1.91}, {"member": "(20-21)[1-210] symmetric tilt boundary", "r²SCAN": -2.24, "PBEsol": -2.38, "RPBE": -2.08}, {"member": "Σ7 (21-30)[0001] symmetric tilt boundary", "note": "For Ag as an interstitial, or on a site beside an interstitial Ru atom, at the boundary: in this narrow cell it can travel through its periodic image, by a closed row of displaced atoms or by leaving a part of itself behind, which is no lone defect's route. Such forms, and the hops whose proposed paths do so, were set aside. ", "r²SCAN": -2.81, "PBEsol": -2.97, "RPBE": -2.63}, {"member": "(11-23)[1-100] symmetric tilt boundary", "r²SCAN": -2.85, "PBEsol": -2.97, "RPBE": -2.67}, {"member": "(21-31) twin boundary", "r²SCAN": -2.47, "PBEsol": -2.7, "RPBE": -2.3}, {"member": "(11-24)[1-100] symmetric tilt boundary", "note": "For Ag in place of Ru, with one Ru vacancy, at the boundary: its highest hop along [1-100] moves 3 atoms at once, by 6.6 Å in all, in a cell only 8.3 Å wide, so its barrier may depend on that width. For Ag as an interstitial, or on a site beside an interstitial Ru atom, at the boundary: in this narrow cell it can travel through its periodic image, by a closed row of displaced atoms or by leaving a part of itself behind, which is no lone defect's route. Such forms, and the hops whose proposed paths do so, were set aside. ", "r²SCAN": -2.66, "PBEsol": -2.91, "RPBE": -2.56}], "agreement": {"margin": 0.05, "all methods": {"on_each_member's_sign": {"agree": 11, "disagree": 0}, "on_each_pair's_order": {"agree": 51, "disagree": 0, "too_close_to_tell": 4}}, "PBEsol against r²SCAN": {"on_each_member's_sign": {"agree": 11, "disagree": 0}, "on_each_pair's_order": {"agree": 51, "disagree": 0, "too_close_to_tell": 4}, "mean_difference": -0.121, "mean_absolute_difference_as_percent_of_the_mean_size": 5.4, "mean_absolute_difference_in_changes_between_members_as_percent_of_their_mean_size": 15.4}, "RPBE against r²SCAN": {"on_each_member's_sign": {"agree": 11, "disagree": 0}, "on_each_pair's_order": {"agree": 51, "disagree": 0, "too_close_to_tell": 4}, "mean_difference": 0.151, "mean_absolute_difference_as_percent_of_the_mean_size": 6.6, "mean_absolute_difference_in_changes_between_members_as_percent_of_their_mean_size": 8.2}}}]}